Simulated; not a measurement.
{"material": "amorphous Si₈₆Mg₁₄ oxynitride with 6% N", "family": "silicate, aluminate and oxynitride glasses", "design": {"Al": 0, "Mg": 14, "Sr": 0, "La": 0, "Y": 0, "Sc": 0, "Ta": 0, "Ti": 0, "nitrogen": 6}, "nominal_atomic_percent": {"Si": 30.65, "Mg": 4.99, "O": 60.5, "N": 3.86}, "method": "One small cell of this glass, which a learned potential quenched from the melt. r²SCAN in the DFT code relaxed the atoms without spin, in a cell whose volume the potential had set, and HSE06 was run on the result. A gap lies between a cell's highest filled and lowest empty levels at Γ, so tail and defect states count. The formation energy is from the elements' crystals and O₂ and N₂ molecules, with no correction. The quench is many orders of magnitude faster than any real melt's, and the glass has no hydrogen or pores, so a deposited film may be denser or lighter. This composition may crystallise, unmix or lose nitrogen when it is really melted.", "check_against_measurements": "None of these values has been checked against measurements.", "atoms_in_the_cell": {"Mg": 4, "N": 4, "O": 48, "Si": 25}, "shows_crystalline_order": false, "formation_energy_ev_per_atom": -2.706, "r2scan_gap_ev": 4.063, "hse06_gap_ev": 5.034, "relaxation": {"converged": true, "steps": 9, "energy_change_ev": -0.154, "largest_force_left_ev_per_angstrom": 0.023}, "structure_from_the_learned_potential": {"cubic_cell_side_angstrom": 10.478, "positions_angstrom": {"Mg": [[7.2, 10.268, 2.936], [5.878, 4.602, 1.975], [0.461, 1.331, 10.192], [1.591, 9.816, 8.252]], "N": [[1.307, 5.796, 9.289], [9.344, 6.283, 7.535], [6.076, 6.411, 0.898], [6.55, 1.078, 1.582]], "O": [[0.518, 7.759, 2.996], [7.771, 5.267, 5.596], [2.939, 0.575, 4.414], [10.2, 3.618, 0.028], [3.97, 4.273, 2.745], [6.617, 5.926, 3.314], [10.428, 5.138, 5.301], [2.546, 9.806, 6.706], [0.342, 0.876, 4.125], [5.04, 5.29, 5.172], [1.206, 2.946, 8.754], [4.332, 8.924, 4.927], [6.099, 8.427, 2.934], [10.031, 10.413, 9.188], [10.467, 0.866, 1.468], [8.6, 5.524, 10.008], [9.192, 7.411, 4.854], [8.55, 1.63, 3.131], [2.039, 4.455, 6.891], [2.534, 5.265, 4.54], [9.146, 9.636, 3.172], [0.028, 8.408, 0.552], [6.789, 10.033, 4.771], [6.591, 6.428, 8.62], [7.894, 3.088, 9.155], [7.874, 3.583, 1.27], [2.165, 0.37, 9.843], [2.18, 3.877, 0.689], [3.451, 2.406, 7.684], [6.408, 7.451, 5.448], [0.425, 8.22, 8.486], [4.513, 10.147, 0.417], [5.931, 2.942, 7.349], [8.419, 7.389, 2.258], [3.961, 2.078, 1.287], [8.464, 8.109, 9.39], [5.67, 4.267, 9.782], [2.135, 6.79, 1.116], [1.386, 6.808, 6.613], [2.283, 9.323, 1.609], [4.785, 0.718, 6.259], [1.42, 2.175, 5.961], [2.029, 2.666, 3.174], [6.393, 3.266, 3.27], [5.581, 1.7, 9.641], [2.798, 8.383, 9.671], [4.09, 3.026, 5.227], [4.027, 6.155, 9.588]], "Si": [[9.864, 8.891, 9.614], [4.653, 2.277, 6.583], [1.16, 4.17, 9.916], [9.174, 6.059, 5.814], [9.441, 8.022, 3.365], [6.804, 7.124, 2.187], [1.24, 8.077, 1.592], [5.614, 5.922, 9.858], [5.894, 8.754, 4.623], [9.849, 0.667, 2.878], [2.615, 6.76, 10.026], [8.612, 3.947, 10.346], [7.312, 2.379, 2.342], [1.491, 5.431, 5.738], [2.978, 3.171, 1.938], [3.619, 10.203, 5.637], [1.992, 2.917, 7.292], [3.929, 4.421, 4.42], [6.474, 5.934, 4.935], [0.509, 6.669, 7.989], [8.2, 6.591, 8.831], [6.257, 2.985, 8.95], [1.725, 1.611, 4.423], [2.98, 9.738, 0.18], [5.179, 1.148, 0.655]]}}, "structure_relaxed_by_dft": {"cubic_cell_side_angstrom": 10.478, "positions_angstrom": {"Mg": [[7.185, 10.284, 2.97], [5.933, 4.619, 1.994], [0.429, 1.286, 10.195], [1.58, 9.801, 8.256]], "N": [[1.324, 5.776, 9.285], [9.352, 6.282, 7.519], [6.082, 6.416, 0.898], [6.561, 1.082, 1.578]], "O": [[0.51, 7.758, 2.998], [7.769, 5.274, 5.608], [2.959, 0.581, 4.394], [10.191, 3.578, 10.477], [3.966, 4.275, 2.734], [6.67, 5.951, 3.308], [10.428, 5.157, 5.268], [2.513, 9.864, 6.698], [0.348, 0.868, 4.132], [5.047, 5.309, 5.121], [1.214, 2.926, 8.734], [4.334, 8.934, 4.969], [6.108, 8.454, 2.946], [10.042, 10.371, 9.169], [10.433, 0.93, 1.482], [8.59, 5.487, 9.981], [9.171, 7.406, 4.822], [8.513, 1.631, 3.17], [1.992, 4.475, 6.908], [2.534, 5.255, 4.542], [9.151, 9.656, 3.152], [0.045, 8.411, 0.549], [6.798, 10.053, 4.798], [6.589, 6.427, 8.607], [7.886, 3.038, 9.175], [7.875, 3.586, 1.281], [2.148, 0.354, 9.852], [2.17, 3.844, 0.677], [3.46, 2.435, 7.683], [6.415, 7.47, 5.441], [0.449, 8.181, 8.497], [4.507, 10.139, 0.439], [5.935, 2.95, 7.358], [8.411, 7.438, 2.224], [3.975, 2.085, 1.29], [8.485, 8.065, 9.403], [5.714, 4.267, 9.812], [2.134, 6.777, 1.127], [1.381, 6.813, 6.597], [2.281, 9.314, 1.62], [4.784, 0.729, 6.254], [1.444, 2.197, 5.938], [2.029, 2.665, 3.172], [6.373, 3.258, 3.267], [5.543, 1.703, 9.638], [2.802, 8.371, 9.695], [4.07, 3.044, 5.248], [4.027, 6.128, 9.606]], "Si": [[9.877, 8.86, 9.608], [4.662, 2.279, 6.59], [1.153, 4.141, 9.901], [9.169, 6.066, 5.792], [9.428, 8.046, 3.343], [6.795, 7.158, 2.186], [1.242, 8.072, 1.598], [5.628, 5.921, 9.862], [5.904, 8.788, 4.644], [9.828, 0.704, 2.895], [2.623, 6.76, 10.045], [8.597, 3.916, 10.35], [7.3, 2.378, 2.353], [1.482, 5.436, 5.728], [2.987, 3.157, 1.945], [3.61, 10.22, 5.641], [2.003, 2.925, 7.271], [3.931, 4.417, 4.408], [6.485, 5.959, 4.92], [0.519, 6.649, 7.976], [8.197, 6.568, 8.822], [6.255, 2.967, 8.959], [1.735, 1.602, 4.417], [2.971, 9.738, 0.2], [5.191, 1.132, 0.656]]}}, "run_times": ["a learned potential's quench at 7 K/ps in LAMMPS, 4 melts to a run, 4 runs (399 to 401 atoms): 4,051 to 4,096 s each on 4 vCPUs (AMD EPYC).", "a learned potential's quench of 6 small cells in LAMMPS (81 atoms): 196 s on 4 vCPUs (AMD EPYC).", "r²SCAN relaxation, 6 runs (79 to 81 atoms): 19 to 72 s each on 16 vCPUs (Intel Xeon).", "r²SCAN single point, 6 runs (79 to 81 atoms): 7 to 20 s each on 16 vCPUs (Intel Xeon).", "HSE06 single point, 6 runs (79 to 81 atoms): 19 to 37 s each on 16 vCPUs (Intel Xeon)."]}